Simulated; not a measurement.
{"series": "Cl at the Σ3 (111)[1-10] symmetric tilt boundary of fcc metals", "what_changes": "the host", "about": "These values are gathered from the members' own records, and the series may have further members that aren't given here. A pair of members is compared in the methods that have both. The methods disagree on it if two put it in opposite orders, each by more than any stated margin, and it's otherwise too close to tell if one is within that margin. Signs are counted likewise. A percentage is null where the mean size is within the margin. Agreement between methods doesn't show that they're right.", "quantities": [{"quantity": "segregation energy, in eV: the guest's lowest form at the boundary less its lowest in the bulk, so negative where it's bound", "methods_and_checks": ["r²SCAN relaxations, from a learned potential's search, with the other methods as single points on those structures, scaled to their own lattices. They're at 0 K, with one guest in a small periodic cell. In our tests on 14 cases in metals, twice the area moved the lowest segregation energy by 0.04 eV on average (6% of the mean size, and at most 0.20 eV), and the change in the work of separation by 0.05 eV on average (5% of the mean size, and at most 0.39 eV). Harder searches on other potentials found a form over 0.05 eV lower, in the bulk or at the boundary, in none of 40 random cases, and on the faces in 1 of 40. This sort missed its lab check, of segregation energies in metals. Differences between guests' enthalpies in one metal were off by 0.43 eV, or 139% of their measured size. The median of three of our higher-energy boundaries stood for a polycrystal. Ours is the lowest site's energy at 0 K, while a measurement is made hot, and averages over many sites."], "members": [{"member": "Cu", "r²SCAN": 0.01, "PBEsol": 0.0, "RPBE": 0.01}, {"member": "Rh", "r²SCAN": -0.12, "PBEsol": -0.11, "RPBE": -0.1}, {"member": "Ir", "r²SCAN": -0.19, "PBEsol": -0.17, "RPBE": -0.16}], "agreement": {"margin": 0.05, "all methods": {"on_each_member's_sign": {"agree": 2, "disagree": 0, "too_close_to_tell": 1}, "on_each_pair's_order": {"agree": 3, "disagree": 0}}, "PBEsol against r²SCAN": {"on_each_member's_sign": {"agree": 2, "disagree": 0, "too_close_to_tell": 1}, "on_each_pair's_order": {"agree": 3, "disagree": 0}, "mean_difference": 0.00667, "mean_absolute_difference_as_percent_of_the_mean_size": 12.5, "mean_absolute_difference_in_changes_between_members_as_percent_of_their_mean_size": 15.0}, "RPBE against r²SCAN": {"on_each_member's_sign": {"agree": 2, "disagree": 0, "too_close_to_tell": 1}, "on_each_pair's_order": {"agree": 3, "disagree": 0}, "mean_difference": 0.0167, "mean_absolute_difference_as_percent_of_the_mean_size": 15.6, "mean_absolute_difference_in_changes_between_members_as_percent_of_their_mean_size": 15.0}}}, {"quantity": "change in the ideal work of separation, in eV for each guest, when the boundary is parted into two free faces, with the guest in its lowest form on or just under either face", "methods_and_checks": ["r²SCAN relaxations, from a learned potential's search, with the other methods as single points on those structures, scaled to their own lattices. They're at 0 K, with one guest in a small periodic cell. In our tests on 14 cases in metals, twice the area moved the lowest segregation energy by 0.04 eV on average (6% of the mean size, and at most 0.20 eV), and the change in the work of separation by 0.05 eV on average (5% of the mean size, and at most 0.39 eV). Harder searches on other potentials found a form over 0.05 eV lower, in the bulk or at the boundary, in none of 40 random cases, and on the faces in 1 of 40. This sort passed its lab check, of the sign of a guest's effect on cohesion in metals. Most of those measurements are loose, and the size of the change is unchecked."], "members": [{"member": "Cu", "r²SCAN": -3.82, "PBEsol": -3.58, "RPBE": -3.44}, {"member": "Rh", "note": "In r²SCAN, on the faces, the cell without the guest is magnetic, which may be an artefact.", "r²SCAN": -4.87, "PBEsol": -4.79, "RPBE": -4.64}, {"member": "Ir", "r²SCAN": -6.08, "PBEsol": -5.83, "RPBE": -5.75}], "agreement": {"margin": 0.05, "all methods": {"on_each_member's_sign": {"agree": 3, "disagree": 0}, "on_each_pair's_order": {"agree": 3, "disagree": 0}}, "PBEsol against r²SCAN": {"on_each_member's_sign": {"agree": 3, "disagree": 0}, "on_each_pair's_order": {"agree": 3, "disagree": 0}, "mean_difference": 0.19, "mean_absolute_difference_as_percent_of_the_mean_size": 3.9, "mean_absolute_difference_in_changes_between_members_as_percent_of_their_mean_size": 7.5}, "RPBE against r²SCAN": {"on_each_member's_sign": {"agree": 3, "disagree": 0}, "on_each_pair's_order": {"agree": 3, "disagree": 0}, "mean_difference": 0.313, "mean_absolute_difference_as_percent_of_the_mean_size": 6.4, "mean_absolute_difference_in_changes_between_members_as_percent_of_their_mean_size": 6.6}}}]}